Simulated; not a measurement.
{"property": "nucleation of a metal on a surface: a small cluster, flat against heaped", "metal": "Ru", "atoms": 6, "substrate": "Mo(110)", "series": ["Ru clusters on Mo(110), by the number of atoms", "Clusters of 6 atoms on Mo(110), by the metal", "Clusters of 6 Ru atoms, by the substrate"], "slab": "The slab was cut from the bulk crystal, and its lowest 48 atoms are held. Its cell has 96 atoms.", "method": "Plane-wave PAW DFT, with a dipole correction, a 3×3 k-mesh and 0.15 eV of Gaussian smearing, from which the energies are extrapolated to none. r²SCAN+rVV10 (cutoff 450 eV) chose the structures. RPBE (420 eV) and PBEsol (420 eV) relaxed those again wherever they give a value, with no wider search. Each of these has its own lattice constant. In the DFT code each final energy had a search for lower electronic states with collinear spins, which doesn't try every magnetic order. There is no spin–orbit, zero-point or thermal term, and no vibrations were calculated. The free atom is in each method's lowest state, which needn't be the real atom's.", "search": "The learned potentials PET-MAD-S v1.6.0 and PET-OMat-S v1.0.0 (with D3) relaxed 200 random, grown and altered starts, and any that split or came within 4.3 Å of its periodic image was dropped. r²SCAN+rVV10 at 450 eV on a 2×2 k-mesh shifted off Γ began to relax 14 of their low structures, and went on with 6, of which 2 had the full settings. A potential also chose some of the relaxations' steps, but every structure here ends on DFT's own forces (at most 0.06 eV/Å, or 0.08 in the other relaxed methods).", "definitions": "A cluster is heaped if an atom sits on top of others, or stands over 1.2 Å above one and clearly further from the slab, so an upright one counts. Any other is called flat, and can be tilted, puckered or even three-dimensional. Either may be a saddle. One under which a bond of the slab has parted counts apart, as reacted. Reactions, alloying and defects weren't searched for. But for their difference, the energies are of the lower of flat and heaped, and a positive binding is a gain.", "known_errors": "This method missed our own marks against measurements. In r²SCAN+rVV10, dimers' binding on metals had a median error of 47% (0.09 eV; always guessing the measured median gives 34%), too strong in 6 of 14, with the right sign in 10 of 11 changes over 0.1 eV. Lone atoms' binding, nearly all on metals, had a median error of 26% (0.53 eV; always guessing the measured median gives 15%), too strong in 21 of 26, with the right sign in 48 of 62 changes over 0.1 eV. Whether the flat cluster of six is the lower gave the observed wetting in 50 of 59 pairs, and wrongly said 'wets' in 9 and 'does not wet' in 0, while guessing that metals alone are wetted gets 50. No nitride, silica or passivated face was among these. A search of twice the effort from another seed, on 25 random pairs of this sort, ended over 0.1 eV lower for 8 of 129 structures and as much higher for 1 (by at most 1.2 eV, or 11% of that one's binding against free atoms). It found 6 forms that the first hadn't, and missed 3. With a denser mesh (and a metal one layer thicker) or a wider sheet, the binding per atom of 12 clusters of four against free atoms moved by at most 0.09 eV (2%). Heaped less flat moved by at most 0.11 eV (10% of its mean size), but for one case whose new search missed the lowest heap, by 2.0 eV.", "energies_eV": {"heaped less flat, for the whole cluster (positive if flat is lower)": {"r²SCAN+rVV10": 1.74, "RPBE": 1.76, "PBEsol": 1.55}, "binding per atom, against lone adatoms": {"r²SCAN+rVV10": 0.08, "RPBE": 0.04, "PBEsol": 0.12}, "binding of the last atom, against a lone adatom": {"r²SCAN+rVV10": 0.04, "RPBE": -0.02, "PBEsol": 0.07}, "energy per atom over the bulk metal": {"r²SCAN+rVV10": 0.38, "RPBE": 0.17, "PBEsol": 0.45}, "binding per atom, against free atoms": {"r²SCAN+rVV10": 6.29, "RPBE": 5.81, "PBEsol": 7.32}, "binding against two clusters, of 4 and 2 atoms": {"r²SCAN+rVV10": 0.18, "RPBE": 0.11, "PBEsol": 0.19}, "binding against two clusters, of 3 and 3 atoms": {"r²SCAN+rVV10": 0.15, "RPBE": 0.1, "PBEsol": 0.18}}, "agreement_on_the_sign": {"heaped less flat, for the whole cluster (positive if flat is lower)": "all 3 methods agree", "binding per atom, against lone adatoms": "too close to tell, as a value is within 0.04 eV of zero"}, "structures_in_r²SCAN+rVV10": {"surface_cell_ang": [[10.89, -7.7], [7.26, 10.27]], "flat": {"shape": "a line", "raised_atoms": 0, "distances_between_neighbours_ang": [2.79, 2.79, 2.84, 2.85, 2.91], "each_atom's_nearest_in_the_slab_ang": ["Mo 2.35, Mo 2.49, Mo 2.62", "Mo 2.34, Mo 2.47, Mo 2.68", "Mo 2.38, Mo 2.42", "Mo 2.38, Mo 2.42", "Mo 2.34, Mo 2.47, Mo 2.68", "Mo 2.36, Mo 2.49, Mo 2.62"], "heights_over_the_clean_slab's_highest_atom_but_H_ang": [1.85, 1.84, 1.86, 1.86, 1.84, 1.85], "largest_move_of_a_slab_atom_but_H_ang": 0.13, "bader_charge_e": -3.24, "atoms'_Hirshfeld_moments_muB": [0.0, 0.0, 0.0, 0.0, 0.0, 0.0], "moment_of_the_cell_muB": 0.0, "work_function_eV": 4.23, "binding_within_the_cluster_lifted_off_and_frozen_eV": 7.23, "binding_of_that_frozen_cluster_to_the_slab_eV": 30.52, "distance_to_its_periodic_image_ang": 4.8, "atoms_from_its_middle_ang": ["Ru -7.09 0.07 0.00", "Ru -4.30 0.04 -0.01", "Ru -1.45 0.04 0.01", "Ru 1.46 -0.04 0.01", "Ru 4.30 -0.03 -0.01", "Ru 7.09 -0.08 0.00"], "nearest_slab_atoms_ang": ["Mo 5.00 1.34 -1.77", "Mo -5.01 -1.34 -1.76", "Mo -7.72 -1.32 -1.79", "Mo 7.72 1.32 -1.79", "Mo 2.30 1.33 -1.75", "Mo -2.31 -1.33 -1.75", "Mo -0.39 1.32 -1.74", "Mo 0.39 -1.32 -1.74", "Mo -3.12 1.33 -1.75", "Mo 3.12 -1.33 -1.75", "Mo 5.86 -1.33 -1.77", "Mo -5.87 1.33 -1.77", "Mo 8.58 -1.30 -1.77", "Mo -8.59 1.30 -1.77"]}, "heaped": {"shape": "three-dimensional", "raised_atoms": 1, "distances_between_neighbours_ang": [2.47, 2.47, 2.48, 2.54, 2.56, 2.57, 2.58, 2.61, 2.72], "each_atom's_nearest_in_the_slab_ang": ["Mo 3.50", "Mo 2.51, Mo 2.52, Mo 2.56", "Mo 2.41, Mo 2.53", "Mo 2.43, Mo 2.53", "Mo 2.56, Mo 2.60, Mo 2.62", "Mo 2.35, Mo 2.44, Mo 2.68"], "heights_over_the_clean_slab's_highest_atom_but_H_ang": [3.64, 1.93, 1.93, 1.93, 1.98, 1.86], "largest_move_of_a_slab_atom_but_H_ang": 0.18, "bader_charge_e": -2.1, "atoms'_Hirshfeld_moments_muB": [0.6, 0.3, 0.4, 0.6, 0.2, 0.0], "moment_of_the_cell_muB": 1.8, "work_function_eV": 4.38, "binding_within_the_cluster_lifted_off_and_frozen_eV": 15.5, "binding_of_that_frozen_cluster_to_the_slab_eV": 20.51, "distance_to_its_periodic_image_ang": 7.5, "atoms_from_its_middle_ang": ["Ru 0.39 -0.61 1.43", "Ru 1.91 -1.70 -0.28", "Ru -0.64 -2.06 -0.28", "Ru 1.48 0.83 -0.28", "Ru -1.07 0.51 -0.23", "Ru -2.08 3.03 -0.35"], "nearest_slab_atoms_ang": ["Mo -3.18 1.87 -2.08", "Mo -1.42 -3.29 -2.21", "Mo 2.34 2.01 -2.22", "Mo -1.36 4.53 -2.13", "Mo 1.33 -3.29 -2.13", "Mo 3.24 -0.60 -2.13", "Mo 0.42 -0.62 -2.07", "Mo -0.34 2.05 -2.14", "Mo -2.35 -0.70 -2.13", "Mo -4.10 4.46 -2.14", "Mo 4.01 -3.15 -2.10"]}}, "lone_adatom": {"binding_against_the_free_atom_eV": {"r²SCAN+rVV10": 6.21, "RPBE": 5.77, "PBEsol": 7.2}, "in_r²SCAN+rVV10": {"each_atom's_nearest_in_the_slab_ang": ["Mo 2.36, Mo 2.36"], "heights_over_the_clean_slab's_highest_atom_but_H_ang": [1.79], "largest_move_of_a_slab_atom_but_H_ang": 0.07, "bader_charge_e": -0.61, "atoms'_Hirshfeld_moments_muB": [0.0], "moment_of_the_cell_muB": 0.0, "work_function_eV": 4.57}}, "free_atom's_unpaired_electrons": {"r²SCAN+rVV10": 4.0, "RPBE": 4.0, "PBEsol": 4.0}, "bulk_metal_cohesive_energy_eV": {"r²SCAN+rVV10": 6.67, "RPBE": 5.98, "PBEsol": 7.77}, "clean_slab_in_r²SCAN+rVV10": {"work_function_eV": 4.75}, "other_runs": "Those of the lone adatom, the clean slab and the other references are in this pair's record of two atoms, and each smaller cluster's in its own.", "run_times": ["search for a cluster's structures on the learned potential PET-MAD-S v1.6.0 (102 atoms): 636 s on 8 vCPUs (AMD EPYC).", "search for a cluster's structures on the learned potential PET-OMat-S v1.0.0 (102 atoms): 440 s on 8 vCPUs (Intel Xeon).", "r²SCAN+rVV10 points of a first look at a cluster (first steps chosen on PET-MAD-S v1.6.0, corrected to them), in the DFT code, 7 runs (102 atoms): 377 to 598 s each on 16 vCPUs (AMD EPYC).", "r²SCAN+rVV10 points of a first look at a cluster (first steps chosen on PET-OMat-S v1.0.0, corrected to them), in the DFT code, 7 runs (102 atoms): 413 to 788 s each on 16 vCPUs (AMD EPYC).", "r²SCAN+rVV10 points that relax a cluster (first steps chosen on PET-OMat-S v1.0.0, corrected to them), in the DFT code, 3 runs (102 atoms): 169 to 230 s each on 8 vCPUs (AMD EPYC).", "r²SCAN+rVV10 points that relax a cluster (first steps chosen on PET-OMat-S v1.0.0, corrected to them), in the DFT code (102 atoms): 276 s on 16 vCPUs (AMD EPYC).", "r²SCAN+rVV10 points that relax a cluster, with the search for lower states (first steps chosen on PET-OMat-S v1.0.0, corrected to them), in the DFT code, 2 runs (102 atoms): 680 to 840 s each on 32 vCPUs (AMD EPYC).", "RPBE points that relax a cluster, with the search for lower states (first steps chosen on PET-OMat-S v1.0.0, corrected to them), in the DFT code, 2 runs (102 atoms): 359 to 723 s each on 32 vCPUs (AMD EPYC).", "PBEsol points that relax a cluster, with the search for lower states (first steps chosen on PET-OMat-S v1.0.0, corrected to them), in the DFT code, 2 runs (102 atoms): 410 to 485 s each on 32 vCPUs (AMD EPYC).", "r²SCAN+rVV10 single points of a cluster lifted off its slab, with the search for lower states, in the DFT code, 2 runs (6 atoms): 1,472 to 2,076 s each on 8 vCPUs (AMD EPYC)."]}